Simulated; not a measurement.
{"material": "Pnma SrTa₂O₆(100) on R-3c LaAlO₃(10-14)", "family": "junctions of semiconductors and insulators", "design": {"substrate": "LaAlO3", "film": "SrTa2O6", "fit": 1}, "method": "One abrupt interface between two stoichiometric slabs in vacuum, at 0 K, with the film strained to the substrate. Indices are on the axes of each space group's standard setting. Each crystal was relaxed beforehand in r²SCAN+rVV10 in VASP. The learned potential PET-MAD ranked its faces and endings, and with D3 chose the arrangement, and but for magnetic metals and some other magnets set the film's thinning and inner displacements and each slab's far face, which DFT holds as they are. r²SCAN+rVV10 in our DFT code (PAW, 480 eV, dipole correction) relaxed up to 6 Å on each side of the interface, and the same atoms of each slab alone, for up to three pairs of endings. The values are those of the pair with the highest work of separation less the cost of its two cuts, which is the potential's less what the bare slabs gain in DFT. Band edges are those of the unstrained bulk crystals in HSE06, plus any spin–orbit shift from r²SCAN in VASP, lined up by the atoms' potentials in each slab's middle, and followed to the interface along any field there.", "check_against_measurements": {"summary": "The valence offsets were compared with published measurements on 103 pairs, whatever face was measured, and the conduction offsets on 40, many of them derived from measured gaps. They were 0.91 and 0.93 eV off (root mean square). Half of the valence offsets were within 0.38 eV, but 19 missed by over 1 eV, and the worst by 3.9 eV. Sorted afterwards, those with a face that is said to be made neutral by a partly filled plane, or with a warning of a field, did no better than predicting no change, and those with a gap of over 6 eV were about 1.2 eV off. The work and the dipole are unchecked. About a fifth of the library was added after this comparison: most of its magnets, ordered alloys and semimetals, every crystal of over 24 atoms, and those with Pr, Nd or a noble gas.", "properties": {"valence offset": {"bar": "missed, with a mean error in a change of 0.92 eV, against a bar of 0.35 and 1.76 for predicting no change", "least_change_taken_as_resolved": "0.95 eV"}, "conduction offset": {"bar": "missed, with a mean error in a change of 0.70 eV, against a bar of 0.35 and 1.42 for predicting no change", "least_change_taken_as_resolved": "0.95 eV"}}}, "warnings": ["Only those faces of SrTa₂O₆ that have small cells were tried, so it may have one of lower energy.", "Nothing tests how far the two crystals would react in time, or whether this interface could be grown. Other faces, endings or oxygen contents can give very different values."], "caution": "Some of these results are doubtful; see the notes after them.", "substrate": {"formula": "LaAlO3", "space_group": "R-3c", "lattice_lengths_A": [5.35, 5.35, 13.066], "face": "(10-14)", "cells_in_the_ending": 1, "outer_planes_before_relaxing": "O₂, La₂Al₂O₂ at 1.4 Å, O₄ at 2.7 Å (the cut goes through a plane of O₄, and leaves it partly filled, with O₂)", "on_the_relaxed_bare_face": "each element's outermost atom lies at a depth of 0.0 Å for O, 0.9 Å for La and 1.1 Å for Al", "hse06_gap_eV": 5.24, "r2scan_rvv10_gap_without_spin_orbit_coupling_eV": 4.34, "spin_orbit_coupling_included": true, "bare_ionisation_energy_eV": 7.46, "bare_electron_affinity_eV": 2.21}, "film": {"formula": "SrTa2O6", "space_group": "Pnma", "lattice_lengths_A": [11.004, 7.622, 5.608], "face": "(100)", "cells_in_the_ending": 1, "outer_planes_before_relaxing": "SrO₂, Ta₂O₂ at 1.3 Å, O₂ at 2.1 Å, O₂ at 2.9 Å", "on_the_relaxed_bare_face": "each element's outermost atom lies at a depth of 0.0 Å for O, 0.2 Å for Sr and 1.2 Å for Ta", "note": "The lattice lengths are the unstrained crystal's, and the bare levels the strained film's.", "hse06_gap_eV": 4.8, "r2scan_rvv10_gap_without_spin_orbit_coupling_eV": 3.81, "spin_orbit_coupling_included": true, "bare_ionisation_energy_eV": 7.37, "bare_electron_affinity_eV": 2.57}, "fit": "1 cell of SrTa₂O₆(100) on 1 of LaAlO₃(10-14), with [001] along [1-210], in 40.4 Å² and 142 atoms; the film is strained by −0.8% and −4.6% in the plane and +2.6% along its normal", "values": {"valence_offset_eV": -0.62, "conduction_offset_eV": -1.06, "work_of_separation_J_per_m2": 3.14, "shortest_distance_across_A": 1.93, "interface_dipole_eV": -0.7, "alignment": "staggered (type II), with the lower conduction edge in SrTa₂O₆ and the higher valence edge in LaAlO₃"}, "standard_errors": {"work_of_separation_J_per_m2": 0.09, "interface_dipole_eV": 0.1}, "definitions": {"valence_offset_eV": "The film's valence edge less the substrate's.", "conduction_offset_eV": "The film's conduction edge less the substrate's.", "work_of_separation_J_per_m2": "The energy to part the interface into two relaxed slabs, with the film still strained.", "shortest_distance_across_A": "The shortest distance between an atom of the substrate and one of the film.", "interface_dipole_eV": "How far joining raises the film's levels against the substrate's, from where a common vacuum level puts them.", "standard_errors": "Rough allowances for tied endings, a field in a slab, charge in r²SCAN's bands or a semimetal's gap on the k-mesh. They aren't statistical, and leave out the method's own error."}, "search": ["the learned potential PET-MAD, with D3's dispersion, relaxed 32 placings of 3 pairs of endings, and has a work of separation of 3.20 J/m² for this one", "LaAlO₃ ends, before relaxing and in one cell of its face, in O₂, La₂Al₂O₂ at 1.4 Å, O₄ at 2.7 Å (the cut goes through a plane of O₄, and leaves it partly filled, with O₂)", "SrTa₂O₆ ends, before relaxing and in one cell of its face, in SrO₂, Ta₂O₂ at 1.3 Å, O₂ at 2.1 Å, O₂ at 2.9 Å"], "other_endings": ["in the same DFT with LaAlO₃ ending in O₂, La₂Al₂O₂ at 1.3 Å, O₄ at 2.6 Å (the cut goes through a plane of O₄, and leaves it partly filled, with O₂), which ranks 0.03 J/m² behind: valence offset −0.63 eV, conduction offset −1.07 eV, dipole −0.80 eV and work of separation 2.95 J/m², with a bare ionisation energy of 7.55 eV for LaAlO₃ and O–Al nearest across (its joined cell's furthest atom, of O, moved 2.52 Å; less sure, for a rearranged joined cell)", "in the same DFT with LaAlO₃ ending in another arrangement of the same planes, which ranks 0.06 J/m² behind: valence offset −0.61 eV, conduction offset −1.05 eV, dipole −0.90 eV and work of separation 3.03 J/m², with a bare ionisation energy of 7.66 eV for LaAlO₃ and O–Al nearest across (its joined cell's furthest atom, of O, moved 2.62 Å; less sure, for a rearranged joined cell)", "another pair of endings ties with the first, in this ranking or in the potential's alone, so its values could have come first"], "bonding": "shortest distance across 1.93 Å (O–Al, the film's atom first); contacts within 1.17 times their covalent radii and 0.7 Å of both atoms' shortest: O–Al 4.9 per nm² at 1.93 Å, Ta–O 4.9 per nm² at 2.04–2.06 Å, Sr–O 7.4 per nm² at 2.48–2.53 Å, O–La 4.9 per nm² at 2.64–2.90 Å", "structure": {"cell_A": [[5.35, 0.0, 0.0], [0.0, 7.558, 0.0], [0.0, 0.0, 53.76]], "symbols": "O O La La Al Al O O O O O O La La Al Al O O O O O O La La Al Al O O O O O O La La Al Al O O O O O O La La Al Al O O O O O O La La Al Al O O O O O O La La Al Al O O O O O O Sr O Ta Ta O O O O O O Ta Ta O Sr O O O O Sr O Ta Ta O O O O O O Ta Ta O Sr O O O O Sr O Ta Ta O O O O O O Ta Ta O Sr O O O O Sr O Ta Ta O O O O O O Ta Ta O Sr O O", "substrate_atoms": 70, "positions_from_the_learned_potential_A": [[4.33, 3.74, 6.55], [4.32, 7.54, 6.6], [5.27, 5.64, 7.52], [5.29, 1.87, 7.56], [2.84, 3.74, 7.64], [2.82, 7.55, 7.67], [2.6, 5.64, 7.52], [2.48, 1.87, 7.46], [1.25, 7.49, 8.74], [3.93, 3.67, 9.07], [1.31, 3.79, 8.82], [3.87, 0.05, 9.14], [2.65, 1.88, 10.3], [2.65, 5.63, 10.26], [0.01, 7.54, 10.26], [5.34, 3.75, 10.26], [0.13, 1.86, 10.28], [5.26, 5.65, 10.24], [4.01, 3.67, 11.61], [1.43, 7.44, 11.5], [4.12, 0.06, 11.72], [1.33, 3.85, 11.6], [5.35, 5.65, 12.94], [5.35, 1.87, 12.94], [2.67, 3.76, 12.94], [2.67, 7.54, 12.94], [2.83, 5.65, 12.94], [2.52, 1.87, 12.94], [1.26, 7.43, 14.2], [4.09, 3.65, 14.2], [1.41, 3.87, 14.35], [3.94, 0.09, 14.35], [2.67, 1.88, 15.61], [2.67, 5.65, 15.61], [5.35, 7.54, 15.61], [5.35, 3.76, 15.61], [0.15, 1.88, 15.61], [5.2, 5.65, 15.61], [3.94, 3.66, 16.86], [1.41, 7.44, 16.86], [4.09, 0.1, 17.02], [1.26, 3.87, 17.02], [5.35, 5.66, 18.27], [5.35, 1.88, 18.27], [2.67, 3.77, 18.27], [2.67, 7.55, 18.27], [2.83, 5.66, 18.27], [2.52, 1.88, 18.27], [1.3, 7.45, 19.57], [4.08, 3.67, 19.53], [1.4, 3.88, 19.67], [3.97, 0.1, 19.64], [2.68, 1.89, 20.95], [2.67, 5.67, 20.96], [5.34, 7.55, 20.92], [0.0, 3.78, 20.93], [0.16, 1.89, 20.93], [5.2, 5.66, 20.92], [3.96, 3.66, 22.2], [1.32, 7.43, 22.28], [4.01, 0.11, 22.26], [1.27, 3.9, 22.35], [5.33, 5.67, 23.58], [0.01, 1.89, 23.5], [2.69, 3.82, 23.62], [2.7, 7.52, 23.63], [2.87, 5.67, 23.5], [2.47, 1.89, 23.55], [4.13, 3.56, 24.83], [4.1, 0.22, 24.86], [4.35, 0.12, 47.21], [4.36, 3.67, 47.2], [3.11, 5.67, 46.98], [1.0, 1.9, 46.35], [0.34, 0.12, 46.0], [0.34, 3.67, 45.99], [0.5, 5.68, 46.37], [2.21, 4.12, 45.18], [2.21, 7.23, 45.18], [4.87, 3.43, 44.34], [4.87, 0.36, 44.34], [2.73, 1.89, 43.53], [3.04, 7.51, 43.54], [3.04, 3.83, 43.54], [3.7, 5.67, 43.38], [0.39, 1.9, 42.43], [1.67, 7.29, 42.21], [1.66, 4.06, 42.21], [4.09, 0.27, 41.67], [4.08, 3.52, 41.67], [0.01, 5.67, 41.44], [2.07, 1.89, 40.51], [2.68, 0.05, 40.35], [2.68, 3.74, 40.35], [3.06, 5.67, 40.32], [0.92, 4.18, 39.51], [0.92, 7.17, 39.51], [3.6, 3.39, 38.72], [3.6, 0.4, 38.72], [0.38, 1.89, 37.92], [0.01, 7.52, 37.88], [0.01, 3.83, 37.88], [4.74, 5.67, 37.72], [2.69, 1.89, 36.79], [1.41, 7.3, 36.56], [1.41, 4.05, 36.56], [4.35, 0.27, 36.03], [4.35, 3.52, 36.03], [3.08, 5.67, 35.79], [1.02, 1.89, 34.87], [0.4, 0.05, 34.7], [0.4, 3.74, 34.7], [0.03, 5.67, 34.67], [2.16, 4.18, 33.87], [2.16, 7.17, 33.87], [4.84, 3.39, 33.07], [4.84, 0.4, 33.07], [2.7, 1.89, 32.27], [3.08, 7.52, 32.24], [3.08, 3.83, 32.23], [3.69, 5.67, 32.07], [0.4, 1.89, 31.14], [1.68, 7.3, 30.91], [1.67, 4.05, 30.91], [4.11, 0.27, 30.4], [4.1, 3.52, 30.4], [0.02, 5.67, 30.07], [2.06, 1.9, 29.15], [2.69, 0.04, 29.09], [2.69, 3.76, 29.09], [3.02, 5.67, 29.1], [1.03, 4.15, 28.04], [1.04, 7.19, 28.03], [3.79, 3.47, 27.59], [3.8, 0.32, 27.6], [0.27, 1.89, 26.36], [0.02, 7.49, 26.43], [0.04, 3.85, 26.43], [4.89, 5.67, 26.17], [2.72, 1.89, 26.07], [1.38, 7.42, 25.03], [1.41, 3.92, 25.06]], "relaxed_positions_A": [[4.33, 3.74, 6.55], [4.32, 7.54, 6.6], [5.27, 5.64, 7.52], [5.29, 1.87, 7.56], [2.84, 3.74, 7.64], [2.82, 7.55, 7.67], [2.6, 5.64, 7.52], [2.48, 1.87, 7.46], [1.25, 7.49, 8.74], [3.93, 3.67, 9.07], [1.31, 3.79, 8.82], [3.87, 0.05, 9.14], [2.65, 1.88, 10.3], [2.65, 5.63, 10.26], [0.01, 7.54, 10.26], [5.34, 3.75, 10.26], [0.13, 1.86, 10.28], [5.26, 5.65, 10.24], [4.01, 3.67, 11.61], [1.43, 7.44, 11.5], [4.12, 0.06, 11.72], [1.33, 3.85, 11.6], [5.35, 5.65, 12.94], [5.35, 1.87, 12.94], [2.67, 3.76, 12.94], [2.67, 7.54, 12.94], [2.83, 5.65, 12.94], [2.52, 1.87, 12.94], [1.26, 7.43, 14.2], [4.09, 3.65, 14.2], [1.41, 3.87, 14.35], [3.94, 0.09, 14.35], [2.67, 1.88, 15.61], [2.67, 5.65, 15.61], [5.35, 7.54, 15.61], [5.35, 3.76, 15.61], [0.15, 1.88, 15.61], [5.2, 5.65, 15.61], [3.94, 3.66, 16.86], [1.41, 7.44, 16.86], [4.09, 0.1, 17.02], [1.26, 3.87, 17.02], [5.35, 5.66, 18.27], [5.35, 1.88, 18.27], [2.67, 3.77, 18.27], [2.67, 7.55, 18.27], [2.83, 5.66, 18.27], [2.52, 1.88, 18.27], [1.29, 7.44, 19.58], [4.08, 3.66, 19.54], [1.41, 3.89, 19.69], [3.97, 0.11, 19.65], [2.68, 1.89, 20.95], [2.67, 5.67, 20.96], [5.34, 7.55, 20.94], [0.0, 3.79, 20.94], [0.17, 1.89, 20.95], [5.19, 5.67, 20.94], [3.95, 3.65, 22.21], [1.32, 7.43, 22.31], [4.02, 0.13, 22.28], [1.26, 3.92, 22.38], [5.33, 5.68, 23.6], [0.01, 1.89, 23.52], [2.69, 3.82, 23.65], [2.7, 7.52, 23.65], [2.88, 5.67, 23.52], [2.46, 1.89, 23.58], [4.13, 3.56, 24.85], [4.11, 0.23, 24.89], [4.35, 0.12, 47.23], [4.35, 3.67, 47.23], [3.11, 5.68, 47.0], [1.0, 1.9, 46.37], [0.33, 0.12, 46.02], [0.33, 3.67, 46.02], [0.5, 5.68, 46.4], [2.21, 4.12, 45.21], [2.21, 7.23, 45.21], [4.87, 3.43, 44.37], [4.87, 0.36, 44.37], [2.73, 1.9, 43.55], [3.04, 7.51, 43.57], [3.04, 3.84, 43.57], [3.7, 5.68, 43.4], [0.39, 1.9, 42.46], [1.66, 7.29, 42.23], [1.66, 4.06, 42.23], [4.08, 0.27, 41.7], [4.08, 3.52, 41.7], [0.01, 5.67, 41.46], [2.07, 1.9, 40.54], [2.68, 0.05, 40.37], [2.68, 3.74, 40.37], [3.05, 5.67, 40.34], [0.92, 4.18, 39.54], [0.92, 7.17, 39.54], [3.59, 3.39, 38.74], [3.59, 0.4, 38.74], [0.38, 1.9, 37.94], [0.01, 7.52, 37.91], [0.01, 3.83, 37.91], [4.74, 5.67, 37.74], [2.68, 1.9, 36.82], [1.41, 7.3, 36.58], [1.41, 4.05, 36.58], [4.35, 0.27, 36.05], [4.35, 3.52, 36.05], [3.07, 5.67, 35.82], [1.01, 1.9, 34.89], [0.4, 0.05, 34.73], [0.4, 3.74, 34.73], [0.02, 5.67, 34.7], [2.16, 4.18, 33.89], [2.16, 7.17, 33.89], [4.84, 3.39, 33.1], [4.84, 0.4, 33.1], [2.7, 1.9, 32.3], [3.07, 7.52, 32.26], [3.07, 3.83, 32.26], [3.69, 5.67, 32.1], [0.4, 1.9, 31.17], [1.67, 7.3, 30.94], [1.67, 4.05, 30.94], [4.1, 0.27, 30.44], [4.09, 3.52, 30.43], [0.01, 5.67, 30.12], [2.06, 1.9, 29.17], [2.68, 0.04, 29.11], [2.69, 3.76, 29.11], [3.04, 5.67, 29.12], [1.02, 4.17, 28.09], [1.02, 7.18, 28.08], [3.78, 3.47, 27.6], [3.79, 0.33, 27.62], [0.28, 1.89, 26.41], [0.02, 7.49, 26.46], [0.03, 3.85, 26.46], [4.88, 5.67, 26.2], [2.71, 1.89, 26.09], [1.38, 7.42, 25.06], [1.41, 3.93, 25.1]], "largest_force_eV_per_A": 0.009}, "notes_on_the_results": {"warnings": ["LaAlO₃'s bare levels, and so the dipole, are those of its partly filled plane, and may be far from a real surface's. So may the line-up, where the crystals hardly bond.", "In the slab of SrTa₂O₆, the elements' potentials have shifted from the bulk's by amounts that differ by 0.57 eV, and their mean places its edges."]}, "run_times": ["structure search with the learned potential PET-MAD and D3 (142 atoms): 405 s on 16 vCPUs (Intel Xeon).", "r²SCAN+rVV10 potentials and edges of a bulk crystal in our DFT code, 2 runs (10 to 36 atoms): 9 to 10 s each on 16 vCPUs (AMD EPYC, Intel Xeon).", "HSE06 band edges of a bulk crystal in our DFT code (10 atoms): 6 s on 16 vCPUs (AMD EPYC).", "HSE06 band edges of a bulk crystal in our DFT code (36 atoms): 20 s on 60 vCPUs (AMD EPYC).", "r²SCAN+rVV10 relaxation of a slab in our DFT code, 7 runs (70 to 142 atoms): 35 to 401 s each on 16 vCPUs (AMD EPYC, Intel Xeon).", "r²SCAN+rVV10 single point of a slab in our DFT code, 7 runs (70 to 142 atoms): 25 to 121 s each on 16 vCPUs (AMD EPYC, Intel Xeon)."]}